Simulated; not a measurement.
{"series": "Ti at the Σ7 (21-30)[0001] symmetric tilt boundary of hcp metals", "what_changes": "the host", "about": "These values are gathered from the members' own records, and the series may have further members that aren't given here. A pair of members is compared in the methods that have both. The methods disagree on it if two put it in opposite orders, each by more than any stated margin, and it's otherwise too close to tell if one is within that margin. Signs are counted likewise. A percentage is null where the mean size is within the margin. Agreement between methods doesn't show that they're right.", "quantities": [{"quantity": "segregation energy, in eV: the guest's lowest form at the boundary less its lowest in the bulk, so negative where it's bound", "methods_and_checks": [{"for": ["Co"], "about": "In our tests on 14 cases in metals, twice the area moved the lowest segregation energy by 0.04 eV on average (6% of the mean size, and at most 0.20 eV), and the change in the work of separation by 0.05 eV on average (5% of the mean size, and at most 0.39 eV). Harder searches on other potentials found a form over 0.05 eV lower, in the bulk or at the boundary, in none of 40 random cases, and on the faces in 1 of 40. This sort missed its lab check, of segregation energies in metals. Differences between guests' enthalpies in one metal were off by 0.43 eV, or 139% of their measured size. The median of three of our higher-energy boundaries stood for a polycrystal. Ours is the lowest site's energy at 0 K, while a measurement is made hot, and averages over many sites."}, {"for": ["Ru"], "about": "r²SCAN relaxations, from a learned potential's search, with the other methods as single points on those structures, scaled to their own lattices. They're at 0 K, with one guest in a small periodic cell. In our tests on 14 cases in metals, twice the area moved the lowest segregation energy by 0.04 eV on average (6% of the mean size, and at most 0.20 eV), and the change in the work of separation by 0.05 eV on average (5% of the mean size, and at most 0.39 eV). Harder searches on other potentials found a form over 0.05 eV lower, in the bulk or at the boundary, in none of 40 random cases, and on the faces in 1 of 40. This sort missed its lab check, of segregation energies in metals. Differences between guests' enthalpies in one metal were off by 0.43 eV, or 139% of their measured size. The median of three of our higher-energy boundaries stood for a polycrystal. Ours is the lowest site's energy at 0 K, while a measurement is made hot, and averages over many sites."}], "members": [{"member": "Co"}, {"member": "Ru", "r²SCAN": -0.97, "PBEsol": -1.03, "RPBE": -0.94}]}, {"quantity": "change in the ideal work of separation, in eV for each guest, when the boundary is parted into two free faces, with the guest in its lowest form on or just under either face", "methods_and_checks": [{"for": ["Co"], "about": "In our tests on 14 cases in metals, twice the area moved the lowest segregation energy by 0.04 eV on average (6% of the mean size, and at most 0.20 eV), and the change in the work of separation by 0.05 eV on average (5% of the mean size, and at most 0.39 eV). Harder searches on other potentials found a form over 0.05 eV lower, in the bulk or at the boundary, in none of 40 random cases, and on the faces in 1 of 40. This sort passed its lab check, of the sign of a guest's effect on cohesion in metals. Most of those measurements are loose, and the size of the change is unchecked."}, {"for": ["Ru"], "about": "r²SCAN relaxations, from a learned potential's search, with the other methods as single points on those structures, scaled to their own lattices. They're at 0 K, with one guest in a small periodic cell. In our tests on 14 cases in metals, twice the area moved the lowest segregation energy by 0.04 eV on average (6% of the mean size, and at most 0.20 eV), and the change in the work of separation by 0.05 eV on average (5% of the mean size, and at most 0.39 eV). Harder searches on other potentials found a form over 0.05 eV lower, in the bulk or at the boundary, in none of 40 random cases, and on the faces in 1 of 40. This sort passed its lab check, of the sign of a guest's effect on cohesion in metals. Most of those measurements are loose, and the size of the change is unchecked."}], "members": [{"member": "Co"}, {"member": "Ru", "note": "In r²SCAN, PBEsol and RPBE, on the faces, the cell without the guest is magnetic, which may be an artefact.", "r²SCAN": 0.05, "PBEsol": -0.1, "RPBE": 0.04}]}]}